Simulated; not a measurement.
{"formula": "Sr3RuO6", "space_group": "P1", "property": "Bader charges", "method": {"name": "r²SCAN, with Bader's analysis of the density", "program": "our DFT code", "known_error": "In our tests on over 100 crystals, our DFT code's and VASP's mean charges of an element differed by 0.01 e in the median, and by about 0.3 e at most, in perchlorates, where our DFT code's match a calculation with all the electrons."}, "notes": ["Sites are numbered by element in the order of the structure's list, and are given only where an element's atoms differ by 0.05 e or more.", "A Bader charge is not an oxidation state: in a salt it's usually smaller, and in an alloy it also counts how the atoms share the space.", "Our own script averages the atoms' charges, and gives any maximum of the density on a bond between two like atoms of a non-metal or metalloid to those atoms.", "Electrons between the atoms, as in an electride, count as an atom's unless the density has a maximum there.", "The remaining notes are on the crystal's structure and ground state.", "Without a U, r²SCAN can turn an insulating oxide or halide with moments into a metal.", "r²SCAN can give a metal moments that are too large, or that the real one lacks, and can choose the wrong order."], "caution": "The crystal's structure or ground state is in some doubt; see the notes after the results.", "structure": {"cell": {"a": 10.19, "b": 9.986, "c": 10.17, "alpha": 79.42, "beta": 69.4, "gamma": 59.84}, "sites": [["Sr", "1a", 0, 0, 0], ["Sr", "1a", -0.0249, 0.9707, 0.3469], ["Sr", "1a", 0.0106, 0.3413, 0.0302], ["Sr", "1a", 0.0618, 0.6685, 0.8147], ["Sr", "1a", 0.1586, 1.0123, 0.5919], ["Sr", "1a", 0.2871, 0.2878, 0.3392], ["Sr", "1a", 0.3006, 0.6275, 0.4522], ["Sr", "1a", 0.3275, 0.6983, 0.0859], ["Sr", "1a", 0.3907, 1.0206, 0.8363], ["Sr", "1a", 0.3743, 0.3893, 0.9513], ["Sr", "1a", 0.5131, 0.2829, 0.5851], ["Sr", "1a", 0.5929, 0.9241, 0.4481], ["Sr", "1a", 0.6029, 0.6855, 0.259], ["Sr", "1a", 0.666, 0.983, 0.0333], ["Sr", "1a", 0.6898, 0.6485, 0.8962], ["Sr", "1a", 0.7899, 0.2945, 0.7855], ["Sr", "1a", 0.8745, 0.3601, 0.4006], ["Sr", "1a", 0.9136, 0.6425, 0.5544], ["Ru", "1a", 0.1462, 0.313, 0.6882], ["Ru", "1a", 0.3133, 1.0069, 0.1855], ["Ru", "1a", 0.4745, 0.6616, 0.6947], ["Ru", "1a", 0.6413, 0.3224, 0.2086], ["Ru", "1a", 0.819, 0.9896, 0.6841], ["Ru", "1a", 0.9714, 0.6657, 0.1914], ["O", "1a", 0.0316, 0.3237, 0.5643], ["O", "1a", 0.0311, 0.8231, 0.5783], ["O", "1a", 0.0853, 0.4452, 0.1866], ["O", "1a", 0.0701, 0.1789, 0.8219], ["O", "1a", 0.077, 0.6814, 0.3042], ["O", "1a", 0.1429, 0.1275, 0.3292], ["O", "1a", 0.1329, 0.6773, 0.0193], ["O", "1a", 0.1858, 1.0119, 0.08], ["O", "1a", 0.2187, 0.442, 0.5514], ["O", "1a", 0.2519, 0.3173, 0.8159], ["O", "1a", 0.3063, 0.816, 0.8122], ["O", "1a", 0.2975, 0.8285, 0.287], ["O", "1a", 0.3397, 0.128, 0.5951], ["O", "1a", 0.3546, 0.1566, 0.0698], ["O", "1a", 0.3589, 0.5576, 0.7002], ["O", "1a", 0.4228, 0.4441, 0.2026], ["O", "1a", 0.4286, 0.7643, 0.5288], ["O", "1a", 0.4648, 0.987, 0.2724], ["O", "1a", 0.4951, 0.8492, 0.0502], ["O", "1a", 0.5235, 0.544, 0.8731], ["O", "1a", 0.5974, 0.7654, 0.6838], ["O", "1a", 0.5821, 0.1943, 0.3374], ["O", "1a", 0.5929, 0.4422, 0.3726], ["O", "1a", 0.6171, 0.1583, 0.7939], ["O", "1a", 0.6603, 0.4982, 0.6134], ["O", "1a", 0.6992, 0.2158, 0.0468], ["O", "1a", 0.6909, 0.4761, 0.0996], ["O", "1a", 0.7334, 0.9816, 0.5512], ["O", "1a", 0.7751, 0.8398, 0.8009], ["O", "1a", 0.8081, 0.6481, 0.3627], ["O", "1a", 0.8583, 0.666, 0.0715], ["O", "1a", 0.8607, 0.2118, 0.2102], ["O", "1a", 0.8691, 0.1437, 0.5669], ["O", "1a", 0.8464, 0.8874, 0.1971], ["O", "1a", 0.9272, 0.9869, 0.8082], ["O", "1a", 0.9581, 0.4914, 0.7873]], "relaxed_in": "r²SCAN", "starting_structure": "a guess, made by putting other elements into another crystal's structure, and relaxing or resizing it with learned potentials"}, "values": {"mean_charges_e": {"Sr": 1.61, "Ru": 2.24, "O": -1.18}, "charges_of_unlike_sites_e": {"Sr1": 1.59, "Sr2": 1.62, "Sr3": 1.62, "Sr4": 1.61, "Sr5": 1.63, "Sr6": 1.63, "Sr7": 1.59, "Sr8": 1.59, "Sr9": 1.62, "Sr10": 1.62, "Sr11": 1.62, "Sr12": 1.61, "Sr13": 1.58, "Sr14": 1.62, "Sr15": 1.56, "Sr16": 1.61, "Sr17": 1.62, "Sr18": 1.61, "Ru1": 2.1, "Ru2": 2.24, "Ru3": 2.37, "Ru4": 2.33, "Ru5": 2.17, "Ru6": 2.23, "O1": -1.24, "O2": -1.28, "O3": -1.14, "O4": -1.27, "O5": -1.12, "O6": -1.07, "O7": -1.22, "O8": -1.22, "O9": -1.24, "O10": -1.26, "O11": -0.98, "O12": -1.22, "O13": -1.27, "O14": -1.09, "O15": -1.13, "O16": -1.17, "O17": -1.1, "O18": -1.23, "O19": -1.27, "O20": -1.26, "O21": -1.16, "O22": -0.99, "O23": -1.23, "O24": -1.24, "O25": -0.94, "O26": -1.1, "O27": -1.14, "O28": -1.15, "O29": -1.14, "O30": -1.25, "O31": -1.19, "O32": -1.18, "O33": -1.22, "O34": -1.15, "O35": -1.24, "O36": -1.26}, "mean_basin_volumes_Å3": {"Sr": 16.1, "Ru": 9.3, "O": 13.7}}, "ground_state": {"method": "r²SCAN", "program": "our DFT code", "energy_above_hull_meV_per_atom": 0, "magnetic_order": "ferrimagnetic", "kind_of_order_is_decided_in_this_method": false}, "notes_on_the_results": {"notes": ["The remaining notes are on the crystal's structure and ground state.", "The crystal's relaxation moved far from the starting structure.", "The magnetic order is undecided, since the lowest states are too close to rank with confidence.", "The ground state leaves out spin–orbit coupling, which is strong on Ru, and can change or remove the moments, and with them the order and any gap."]}, "run_times": {"this_property": ["Our DFT code, r²SCAN single point with Bader charges (60 atoms, 180 k-points, spin-polarised): 39 min on 32 vCPUs (Intel Xeon)."]}}